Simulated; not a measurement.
{"material": "R-3 ZnSnF₆(01-12) on I-42d AgGaTe₂(101)", "family": "junctions of semiconductors and insulators", "design": {"substrate": "AgGaTe2", "film": "ZnSnF6", "fit": 1}, "method": "One abrupt interface between two stoichiometric slabs in vacuum, at 0 K, with the film strained to the substrate. Indices are on the axes of each space group's standard setting. Each crystal was relaxed beforehand in r²SCAN+rVV10 in VASP. The learned potential PET-MAD ranked its faces and endings, and with D3 chose the arrangement, and but for magnetic metals and some other magnets set the film's thinning and inner displacements and each slab's far face, which DFT holds as they are. r²SCAN+rVV10 in our DFT code (PAW, 480 eV, dipole correction) relaxed up to 6 Å on each side of the interface, and the same atoms of each slab alone, for up to three pairs of endings. The values are those of the pair with the highest work of separation less the cost of its two cuts, which is the potential's less what the bare slabs gain in DFT. Band edges are those of the unstrained bulk crystals in HSE06, plus any spin–orbit shift from r²SCAN in VASP, lined up by the atoms' potentials in each slab's middle, and followed to the interface along any field there.", "check_against_measurements": {"summary": "The valence offsets were compared with published measurements on 103 pairs, whatever face was measured, and the conduction offsets on 40, many of them derived from measured gaps. They were 0.91 and 0.93 eV off (root mean square). Half of the valence offsets were within 0.38 eV, but 19 missed by over 1 eV, and the worst by 3.9 eV. Sorted afterwards, those with a face that is said to be made neutral by a partly filled plane, or with a warning of a field, did no better than predicting no change, and those with a gap of over 6 eV were about 1.2 eV off. The work and the dipole are unchecked. About a fifth of the library was added after this comparison: most of its magnets, ordered alloys and semimetals, every crystal of over 24 atoms, and those with Pr, Nd or a noble gas.", "properties": {"valence offset": {"bar": "missed, with a mean error in a change of 0.92 eV, against a bar of 0.35 and 1.76 for predicting no change", "least_change_taken_as_resolved": "0.95 eV"}, "conduction offset": {"bar": "missed, with a mean error in a change of 0.70 eV, against a bar of 0.35 and 1.42 for predicting no change", "least_change_taken_as_resolved": "0.95 eV"}}}, "known_limit": "Our DFT code often warns that a k-mesh, which is shifted off Γ, lacks the crystal's symmetry. For 107 bulk crystals with that warning, the HSE06 gaps were within 0.1 eV of VASP's. Its effect on the slabs is untested.", "warnings": ["Nothing tests how far the two crystals would react in time, or whether this interface could be grown. Other faces, endings or oxygen contents can give very different values."], "caution": "Some of these results are doubtful; see the notes after them.", "substrate": {"formula": "AgGaTe2", "space_group": "I-42d", "lattice_lengths_A": [6.32, 6.32, 12.068], "face": "(101)", "cells_in_the_ending": 1, "outer_planes_before_relaxing": "Te, Ga at 0.6 Å, Te at 1.3 Å, Ga at 2.0 Å", "on_the_relaxed_bare_face": "each element's outermost atom lies at a depth of 0.0 Å for Te, 1.2 Å for Ga and 3.2 Å for Ag", "hse06_gap_eV": 1.06, "r2scan_rvv10_gap_without_spin_orbit_coupling_eV": 0.77, "spin_orbit_coupling_included": true, "bare_ionisation_energy_eV": 5.22, "bare_electron_affinity_eV": 4.16}, "film": {"formula": "ZnSnF6", "space_group": "R-3", "lattice_lengths_A": [5.0, 5.0, 13.991], "face": "(01-12)", "cells_in_the_ending": 1, "outer_planes_before_relaxing": "F, F₂ at 1.3 Å, ZnSn at 1.8 Å, F₂ at 2.4 Å (the cut goes through a plane of F₂, and leaves it partly filled, with F)", "on_the_relaxed_bare_face": "each element's outermost atom lies at a depth of 0.0 Å for F, 1.7 Å for Sn and 2.0 Å for Zn", "note": "The lattice lengths are the unstrained crystal's, and the bare levels the strained film's.", "hse06_gap_eV": 6.33, "r2scan_rvv10_gap_without_spin_orbit_coupling_eV": 4.55, "spin_orbit_coupling_included": true, "bare_ionisation_energy_eV": 11.82, "bare_electron_affinity_eV": 5.49}, "fit": "3 cells of ZnSnF₆(01-12) on 2 of AgGaTe₂(101), with [2-201] along [11-1], in 86.1 Å² and 184 atoms; the film is strained by +5.0% and −0.3% in the plane and −0.1% along its normal", "values": {"valence_offset_eV": -5.47, "conduction_offset_eV": -0.2, "work_of_separation_J_per_m2": 0.4, "shortest_distance_across_A": 2.03, "interface_dipole_eV": 1.12, "alignment": "staggered (type II), with the lower conduction edge in ZnSnF₆ and the higher valence edge in AgGaTe₂"}, "standard_errors": {}, "definitions": {"valence_offset_eV": "The film's valence edge less the substrate's.", "conduction_offset_eV": "The film's conduction edge less the substrate's.", "work_of_separation_J_per_m2": "The energy to part the interface into two relaxed slabs, with the film still strained.", "shortest_distance_across_A": "The shortest distance between an atom of the substrate and one of the film.", "interface_dipole_eV": "How far joining raises the film's levels against the substrate's, from where a common vacuum level puts them."}, "search": ["the learned potential PET-MAD, with D3's dispersion, relaxed 32 placings of 2 pairs of endings, and has a work of separation of 0.46 J/m² for this one", "AgGaTe₂ ends, before relaxing and in one cell of its face, in Te, Ga at 0.6 Å, Te at 1.3 Å, Ga at 2.0 Å", "ZnSnF₆ ends, before relaxing and in one cell of its face, in F, F₂ at 1.3 Å, ZnSn at 1.8 Å, F₂ at 2.4 Å (the cut goes through a plane of F₂, and leaves it partly filled, with F)"], "other_endings": ["in the same DFT with AgGaTe₂ ending in Ag, Te at 0.7 Å, Ag at 1.4 Å, Te at 2.2 Å, which ranks 0.08 J/m² behind: valence offset −5.72 eV, conduction offset −0.45 eV, dipole +0.98 eV and work of separation 0.32 J/m², with a bare ionisation energy of 5.11 eV for AgGaTe₂ and F–Ag nearest across (its joined cell's furthest atom, of Ag, moved 1.15 Å; less sure, for a rearranged bare slab)"], "bonding": "shortest distance across 2.03 Å (F–Ga, the film's atom first); contacts within 1.17 times their covalent radii and 0.7 Å of both atoms' shortest: F–Ga 1.2 per nm² at 2.03 Å, Zn–Te 2.3 per nm² at 2.71–2.84 Å", "structure": {"cell_A": [[-3.16, 6.811, 0.0], [-9.479, -6.811, 0.0], [0.0, 0.0, 53.76]], "symbols": "Ag Te Ag Te Ga Te Ga Te Ag Te Ag Te Ga Te Ga Te Ag Te Ag Te Ga Te Ga Te Ag Te Ag Te Ga Te Ga Te Ag Te Ag Te Ga Te Ga Te Ag Te Ag Te Ga Te Ga Te Ag Te Ag Te Ga Te Ga Te Ag Te Ag Te Ga Te Ga Te F F F Zn Sn F F F F F F Zn Sn F F F F F F Zn Sn F F F F F F Zn Sn F F F F F F Zn Sn F F F F F F Zn Sn F F F F F F Zn Sn F F F F F F Zn Sn F F F F F F Zn Sn F F F F F F Zn Sn F F F F F F Zn Sn F F F F F F Zn Sn F F F F F F Zn Sn F F F F F F Zn Sn F F F F F F Zn Sn F F F", "substrate_atoms": 64, "positions_from_the_learned_potential_A": [[-9.64, -4.25, 7.34], [-2.21, 4.02, 6.62], [-9.83, -1.41, 8.05], [-4.58, 1.2, 8.53], [-3.07, 3.36, 8.98], [-7.75, -1.42, 9.79], [-9.47, -6.11, 10.47], [-1.57, 2.71, 11.06], [-9.48, -1.98, 11.88], [-4.85, 0.09, 12.58], [-3.16, 2.15, 13.27], [-7.9, -2.54, 14.07], [-3.16, 6.29, 14.67], [-1.47, 1.55, 15.37], [-9.48, -3.19, 16.07], [-11.06, -1.17, 16.67], [-3.16, 0.95, 17.47], [-4.85, 3.02, 18.17], [-3.16, 5.09, 18.87], [-1.58, 0.4, 19.67], [-9.48, -4.4, 20.27], [-10.95, -2.33, 20.97], [-9.48, -0.26, 21.67], [-4.74, 1.76, 22.27], [-3.09, 3.85, 23.17], [-8.23, -0.91, 23.84], [-9.42, -5.62, 24.52], [-10.97, -3.47, 25.39], [-9.67, -1.25, 26.14], [-4.78, 0.3, 26.55], [-3.39, 2.41, 26.97], [-7.62, -1.64, 27.68], [-6.48, 2.56, 7.34], [-5.37, -2.79, 6.62], [-3.51, -1.41, 8.05], [-10.9, 1.2, 8.53], [-6.23, -3.45, 8.98], [-4.59, 5.39, 9.79], [-6.31, 0.7, 10.47], [-7.89, 2.71, 11.06], [-3.16, -1.98, 11.88], [-11.17, 0.09, 12.58], [-9.48, 2.15, 13.27], [-4.74, 4.28, 14.07], [-6.32, -0.52, 14.67], [-7.79, 1.55, 15.37], [-6.32, 3.62, 16.07], [-4.74, -1.17, 16.67], [-9.48, 0.95, 17.47], [-8.01, -3.79, 18.17], [-6.32, -1.72, 18.87], [-7.9, 0.4, 19.67], [-6.32, 2.41, 20.27], [-4.63, -2.33, 20.97], [-3.16, -0.26, 21.67], [-7.9, -5.05, 22.27], [-6.43, -2.83, 23.06], [-1.66, -0.86, 23.76], [-6.3, 0.96, 24.38], [-7.85, 3.19, 25.04], [-3.18, -1.62, 25.81], [-11.12, 0.84, 26.85], [-6.5, -3.82, 26.88], [-4.65, 4.55, 27.71], [-5.36, 0.6, 47.14], [-3.08, 1.61, 45.8], [-9.73, -5.93, 45.86], [-3.45, -2.18, 45.2], [-5.03, 1.26, 45.39], [-4.48, -0.57, 44.78], [-4.86, 5.57, 44.89], [-4.68, 1.81, 43.51], [-1.49, 1.6, 43.38], [-6.48, 0.17, 42.07], [-3.51, -0.42, 42.12], [-4.72, 1.13, 41.58], [-6.29, 4.53, 41.58], [-0.67, 0.39, 41.04], [-2.95, 2.11, 41.1], [-2.66, -1.71, 39.75], [-4.74, 0.36, 39.74], [-2.35, 1.09, 38.39], [-4.64, 2.8, 38.44], [-5.85, 4.34, 37.9], [-4.27, 0.93, 37.9], [-3.91, -0.94, 37.36], [-6.2, 0.78, 37.42], [-3.79, 1.51, 36.07], [-0.61, 1.3, 36.06], [-5.59, -0.24, 34.71], [-2.61, -0.8, 34.76], [-3.82, 0.75, 34.27], [-5.41, 4.14, 34.24], [-5.03, 2.28, 33.67], [-2.03, 1.68, 33.69], [-5.11, 4.73, 32.35], [-3.94, 0.09, 32.36], [-1.55, 0.71, 30.94], [-3.96, 2.59, 31.03], [-9.24, -5.18, 30.71], [-3.52, 0.74, 30.55], [-3.27, -1.11, 29.95], [-5.43, 0.5, 30.0], [-2.89, 1.58, 28.8], [-7.46, -3.95, 47.14], [-5.19, -2.93, 45.8], [-5.52, 3.15, 45.86], [-8.71, 0.1, 45.2], [-7.13, -3.28, 45.39], [-9.75, 1.7, 44.78], [-6.97, 1.03, 44.89], [-6.79, -2.73, 43.51], [-6.75, 3.87, 43.38], [-8.59, -4.37, 42.07], [-8.77, 1.85, 42.12], [-6.82, -3.41, 41.58], [-8.4, -0.01, 41.58], [-5.94, 2.66, 41.04], [-5.06, -2.43, 41.1], [-7.93, 0.56, 39.75], [-6.85, -4.18, 39.74], [-7.61, 3.36, 38.39], [-6.74, -1.74, 38.44], [-7.96, -0.2, 37.9], [-6.37, -3.61, 37.9], [-9.18, 1.33, 37.36], [-8.3, -3.76, 37.42], [-5.9, -3.03, 36.07], [-5.88, 3.57, 36.06], [-7.69, -4.78, 34.71], [-7.88, 1.48, 34.76], [-5.93, -3.8, 34.26], [-7.5, -0.4, 34.24], [-7.11, -2.26, 33.64], [-4.17, -2.87, 33.71], [-7.06, 0.14, 32.35], [-9.13, 2.26, 32.34], [-6.82, 3.02, 30.72], [-5.92, -2.15, 30.77], [-5.14, 4.16, 30.43], [-8.76, 2.73, 30.48], [-8.39, 0.85, 29.97], [-7.53, -4.26, 30.02], [-5.31, -3.79, 28.5], [-3.25, 5.14, 47.14], [-10.46, -0.66, 45.8], [-7.62, -1.39, 45.86], [-1.34, 2.37, 45.2], [-2.92, 5.8, 45.39], [-2.37, 3.97, 44.78], [-9.08, -3.51, 44.89], [-12.05, -0.46, 43.51], [-8.86, -0.67, 43.38], [-4.37, 4.71, 42.07], [-10.88, -2.69, 42.12], [-12.09, -1.14, 41.58], [-10.51, -4.55, 41.58], [-8.04, -1.88, 41.04], [-10.33, -0.16, 41.1], [-10.03, -3.98, 39.75], [-2.63, 4.9, 39.74], [-9.72, -1.18, 38.39], [-8.85, -6.28, 38.44], [-10.06, -4.74, 37.9], [-11.64, -1.34, 37.9], [-1.81, 3.6, 37.36], [-4.09, 5.32, 37.42], [-11.17, -0.76, 36.07], [-7.98, -0.97, 36.06], [-3.48, 4.3, 34.71], [-9.98, -3.07, 34.76], [-11.19, -1.52, 34.27], [-9.61, -4.94, 34.26], [-12.39, 0.02, 33.63], [-9.41, -0.57, 33.71], [-9.1, -4.31, 32.44], [-11.18, -2.33, 32.44], [-8.86, -1.59, 30.98], [-11.14, 0.16, 30.97], [-7.14, -0.61, 30.5], [-10.8, -1.79, 30.59], [-10.41, -3.71, 30.09], [-3.29, 5.01, 30.36], [-10.68, -1.46, 28.7]], "relaxed_positions_A": [[-9.64, -4.25, 7.34], [-2.21, 4.02, 6.62], [-9.83, -1.41, 8.05], [-4.58, 1.2, 8.53], [-3.07, 3.36, 8.98], [-7.75, -1.42, 9.79], [-9.47, -6.11, 10.47], [-1.57, 2.71, 11.06], [-9.48, -1.98, 11.88], [-4.85, 0.09, 12.58], [-3.16, 2.15, 13.27], [-7.9, -2.54, 14.07], [-3.16, 6.29, 14.67], [-1.47, 1.55, 15.37], [-9.48, -3.19, 16.07], [-11.06, -1.17, 16.67], [-3.16, 0.95, 17.47], [-4.85, 3.02, 18.17], [-3.16, 5.09, 18.87], [-1.58, 0.4, 19.67], [-9.48, -4.4, 20.27], [-10.95, -2.33, 20.97], [-9.48, -0.26, 21.67], [-4.74, 1.76, 22.27], [-3.09, 3.85, 23.16], [-8.21, -0.91, 23.86], [-9.38, -5.63, 24.53], [-10.93, -3.44, 25.38], [-9.67, -1.19, 26.13], [-4.78, 0.36, 26.58], [-3.37, 2.47, 26.88], [-7.59, -1.58, 27.68], [-6.48, 2.56, 7.34], [-5.37, -2.79, 6.62], [-3.51, -1.41, 8.05], [-10.9, 1.2, 8.53], [-6.23, -3.45, 8.98], [-4.59, 5.39, 9.79], [-6.31, 0.7, 10.47], [-7.89, 2.71, 11.06], [-3.16, -1.98, 11.88], [-11.17, 0.09, 12.58], [-9.48, 2.15, 13.27], [-4.74, 4.28, 14.07], [-6.32, -0.52, 14.67], [-7.79, 1.55, 15.37], [-6.32, 3.62, 16.07], [-4.74, -1.17, 16.67], [-9.48, 0.95, 17.47], [-8.01, -3.79, 18.17], [-6.32, -1.72, 18.87], [-7.9, 0.4, 19.67], [-6.32, 2.41, 20.27], [-4.63, -2.33, 20.97], [-3.16, -0.26, 21.67], [-7.9, -5.05, 22.27], [-6.4, -2.85, 23.06], [-1.66, -0.85, 23.78], [-6.28, 0.95, 24.38], [-7.82, 3.2, 25.07], [-3.2, -1.56, 25.8], [-11.11, 0.89, 26.89], [-6.48, -3.78, 26.88], [-4.62, 4.59, 27.69], [-5.35, 0.57, 47.09], [-3.07, 1.58, 45.74], [-9.72, -5.96, 45.81], [-3.44, -2.2, 45.14], [-5.02, 1.23, 45.34], [-4.47, -0.6, 44.72], [-4.85, 5.54, 44.84], [-4.67, 1.78, 43.45], [-1.48, 1.57, 43.33], [-6.47, 0.14, 42.02], [-3.49, -0.44, 42.06], [-4.71, 1.1, 41.53], [-6.28, 4.5, 41.53], [-0.66, 0.36, 40.99], [-2.94, 2.08, 41.04], [-2.65, -1.74, 39.69], [-4.73, 0.33, 39.69], [-2.33, 1.06, 38.34], [-4.63, 2.77, 38.38], [-5.84, 4.31, 37.85], [-4.26, 0.9, 37.85], [-3.9, -0.97, 37.31], [-6.18, 0.75, 37.36], [-3.78, 1.48, 36.01], [-0.6, 1.27, 36.01], [-5.58, -0.27, 34.66], [-2.6, -0.82, 34.7], [-3.82, 0.71, 34.18], [-5.4, 4.12, 34.16], [-5.05, 2.25, 33.67], [-2.03, 1.67, 33.69], [-5.11, 4.69, 32.3], [-3.9, 0.1, 32.3], [-1.55, 0.71, 30.91], [-3.98, 2.55, 31.02], [-9.23, -5.22, 30.61], [-3.52, 0.73, 30.47], [-3.29, -1.14, 29.95], [-5.44, 0.47, 30.0], [-2.88, 1.6, 28.78], [-7.45, -3.97, 47.09], [-5.18, -2.96, 45.74], [-5.51, 3.12, 45.81], [-8.7, 0.07, 45.14], [-7.12, -3.31, 45.34], [-9.74, 1.68, 44.72], [-6.96, 1.0, 44.84], [-6.78, -2.76, 43.45], [-6.74, 3.84, 43.33], [-8.58, -4.4, 42.02], [-8.76, 1.83, 42.06], [-6.81, -3.44, 41.53], [-8.39, -0.04, 41.53], [-5.93, 2.63, 40.99], [-5.05, -2.46, 41.04], [-7.92, 0.53, 39.69], [-6.84, -4.21, 39.69], [-7.6, 3.33, 38.34], [-6.73, -1.77, 38.38], [-7.95, -0.23, 37.85], [-6.36, -3.64, 37.85], [-9.17, 1.3, 37.31], [-8.29, -3.79, 37.36], [-5.89, -3.06, 36.01], [-5.87, 3.54, 36.01], [-7.68, -4.81, 34.66], [-7.87, 1.45, 34.7], [-5.92, -3.83, 34.18], [-7.5, -0.42, 34.16], [-7.14, -2.3, 33.65], [-4.17, -2.88, 33.71], [-7.07, 0.06, 32.29], [-9.13, 2.23, 32.32], [-6.82, 3.01, 30.76], [-5.93, -2.18, 30.85], [-5.14, 4.11, 30.31], [-8.75, 2.72, 30.45], [-8.4, 0.85, 29.96], [-7.52, -4.27, 30.02], [-5.28, -3.74, 28.51], [-3.24, 5.11, 47.09], [-10.45, -0.69, 45.74], [-7.61, -1.42, 45.81], [-1.33, 2.34, 45.14], [-2.91, 5.78, 45.34], [-2.36, 3.95, 44.72], [-9.07, -3.54, 44.84], [-12.04, -0.49, 43.45], [-8.85, -0.7, 43.33], [-4.36, 4.68, 42.02], [-10.87, -2.72, 42.06], [-12.08, -1.17, 41.53], [-10.5, -4.58, 41.53], [-8.03, -1.91, 40.99], [-10.32, -0.19, 41.04], [-10.02, -4.01, 39.69], [-2.62, 4.87, 39.69], [-9.71, -1.21, 38.34], [-8.84, -6.31, 38.38], [-10.05, -4.77, 37.85], [-11.63, -1.37, 37.85], [-1.8, 3.57, 37.31], [-4.08, 5.29, 37.36], [-11.16, -0.79, 36.01], [-7.97, -1.0, 36.01], [-3.47, 4.28, 34.66], [-9.97, -3.09, 34.7], [-11.19, -1.55, 34.19], [-9.6, -4.96, 34.19], [-12.4, -0.01, 33.63], [-9.42, -0.58, 33.72], [-9.1, -4.37, 32.38], [-11.15, -2.37, 32.4], [-8.88, -1.6, 31.0], [-11.14, 0.13, 30.96], [-7.15, -0.68, 30.33], [-10.79, -1.81, 30.54], [-10.38, -3.71, 30.06], [-3.28, 4.98, 30.39], [-10.68, -1.48, 28.66]], "largest_force_eV_per_A": 0.076}, "notes_on_the_results": {"warnings": ["ZnSnF₆'s bare levels, and so the dipole, are those of its partly filled plane, and may be far from a real surface's. So may the line-up, where the crystals hardly bond."]}, "run_times": ["structure search with the learned potential PET-MAD and D3 (184 atoms): 865 s on 16 vCPUs (AMD EPYC).", "r²SCAN+rVV10 potentials and edges of a bulk crystal in our DFT code, 2 runs (8 atoms): 4 to 8 s each on 16 vCPUs (AMD EPYC).", "HSE06 band edges of a bulk crystal in our DFT code, 2 runs (8 atoms): 13 s each on 16 vCPUs (AMD EPYC).", "r²SCAN+rVV10 relaxation of a slab in our DFT code, 5 runs (64 to 184 atoms): 65 to 446 s each on 16 vCPUs (AMD EPYC, Intel Xeon).", "r²SCAN+rVV10 single point of a slab in our DFT code, 5 runs (64 to 184 atoms): 80 to 521 s each on 16 vCPUs (Intel Xeon)."]}